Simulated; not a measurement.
{"material": "R-3m AgScO₂(0001) on C2/m BaBiO₃(20-1)", "family": "junctions of semiconductors and insulators", "design": {"substrate": "BaBiO3", "film": "AgScO2", "fit": 1}, "method": "One abrupt interface between two stoichiometric slabs in vacuum, at 0 K, with the film strained to the substrate. Indices are on the axes of each space group's standard setting. Each crystal was relaxed beforehand in r²SCAN+rVV10 in VASP. The learned potential PET-MAD ranked its faces and endings, and with D3 chose the arrangement, and but for magnetic metals and some other magnets set the film's thinning and inner displacements and each slab's far face, which DFT holds as they are. r²SCAN+rVV10 in our DFT code (PAW, 480 eV, dipole correction) relaxed up to 6 Å on each side of the interface, and the same atoms of each slab alone, for up to three pairs of endings. The values are those of the pair with the highest work of separation less the cost of its two cuts, which is the potential's less what the bare slabs gain in DFT. Band edges are those of the unstrained bulk crystals in HSE06, plus any spin–orbit shift from r²SCAN in VASP, lined up by the atoms' potentials in each slab's middle, and followed to the interface along any field there.", "check_against_measurements": {"summary": "The valence offsets were compared with published measurements on 103 pairs, whatever face was measured, and the conduction offsets on 40, many of them derived from measured gaps. They were 0.91 and 0.93 eV off (root mean square). Half of the valence offsets were within 0.38 eV, but 19 missed by over 1 eV, and the worst by 3.9 eV. Sorted afterwards, those with a face that is said to be made neutral by a partly filled plane, or with a warning of a field, did no better than predicting no change, and those with a gap of over 6 eV were about 1.2 eV off. The work and the dipole are unchecked. About a fifth of the library was added after this comparison: most of its magnets, ordered alloys and semimetals, every crystal of over 24 atoms, and those with Pr, Nd or a noble gas.", "properties": {"valence offset": {"bar": "missed, with a mean error in a change of 0.92 eV, against a bar of 0.35 and 1.76 for predicting no change", "least_change_taken_as_resolved": "0.95 eV"}, "conduction offset": {"bar": "missed, with a mean error in a change of 0.70 eV, against a bar of 0.35 and 1.42 for predicting no change", "least_change_taken_as_resolved": "0.95 eV"}}}, "known_limit": "Our DFT code often warns that a k-mesh, which is shifted off Γ, lacks the crystal's symmetry. For 107 bulk crystals with that warning, the HSE06 gaps were within 0.1 eV of VASP's. Its effect on the slabs is untested.", "warnings": ["Spin–orbit coupling may close or invert BaBiO₃'s gap, which these edges don't allow for, so they may be out by a few tenths of an eV.", "Nothing tests how far the two crystals would react in time, or whether this interface could be grown. Other faces, endings or oxygen contents can give very different values."], "caution": "Some of these results are doubtful; see the notes after them.", "substrate": {"formula": "BaBiO3", "space_group": "C2/m", "lattice_lengths_A": [10.615, 6.133, 6.196], "face": "(20-1)", "cells_in_the_ending": 2, "outer_planes_before_relaxing": "Bi, Ba₂O₄ at 1.1 Å, O₂ at 1.7 Å, Bi₂ at 2.5 Å", "on_the_relaxed_bare_face": "each element's outermost atom lies at a depth of 0.0 Å for Bi, 0.7 Å for O and 1.1 Å for Ba", "hse06_gap_eV": 0.59, "r2scan_rvv10_gap_without_spin_orbit_coupling_eV": 0.24, "spin_orbit_coupling_included": true, "bare_ionisation_energy_eV": 3.77, "bare_electron_affinity_eV": 3.19}, "film": {"formula": "AgScO2", "space_group": "R-3m", "lattice_lengths_A": [3.199, 3.199, 18.572], "face": "(0001)", "cells_in_the_ending": 2, "outer_planes_before_relaxing": "Ag, O₂ at 2.1 Å", "on_the_relaxed_bare_face": "each element's outermost atom lies at a depth of 0.0 Å for Ag, 1.5 Å for O and 2.5 Å for Sc", "note": "The lattice lengths are the unstrained crystal's, and the bare levels the strained film's.", "hse06_gap_eV": 3.52, "r2scan_rvv10_gap_without_spin_orbit_coupling_eV": 2.52, "spin_orbit_coupling_included": true, "bare_ionisation_energy_eV": 4.22, "bare_electron_affinity_eV": 0.7}, "fit": "8 cells of AgScO₂(0001) on 2 of BaBiO₃(20-1), with [1-210] along [1-12], in 65.5 Å² and 196 atoms; the film is strained by −3.7% and −4.2% in the plane and +1.8% along its normal", "values": {"valence_offset_eV": -0.63, "conduction_offset_eV": 2.3, "work_of_separation_J_per_m2": 1.83, "shortest_distance_across_A": 2.04, "interface_dipole_eV": -0.18, "alignment": "straddling (type I), with the lower conduction edge in BaBiO₃ and the higher valence edge in BaBiO₃"}, "standard_errors": {}, "definitions": {"valence_offset_eV": "The film's valence edge less the substrate's.", "conduction_offset_eV": "The film's conduction edge less the substrate's.", "work_of_separation_J_per_m2": "The energy to part the interface into two relaxed slabs, with the film still strained.", "shortest_distance_across_A": "The shortest distance between an atom of the substrate and one of the film.", "interface_dipole_eV": "How far joining raises the film's levels against the substrate's, from where a common vacuum level puts them."}, "search": ["the learned potential PET-MAD, with D3's dispersion, relaxed 32 placings of 2 pairs of endings, and has a work of separation of 1.83 J/m² for this one", "BaBiO₃(20-1) is made neutral by a partly filled outer plane, and ends, before relaxing and in 2 cells of its face, in Bi, Ba₂O₄ at 1.1 Å, O₂ at 1.7 Å, Bi₂ at 2.5 Å", "AgScO₂(0001) is made neutral by a partly filled outer plane, and ends, before relaxing and in 2 cells of its face, in Ag, O₂ at 2.1 Å"], "other_endings": ["in the same DFT with BaBiO₃ ending in Bi, O₂ at 0.8 Å, Ba₂O₄ at 1.4 Å, Bi₂ at 2.5 Å, which ranks 0.20 J/m² behind: valence offset +0.17 eV, conduction offset +3.11 eV, dipole +0.34 eV and work of separation 1.64 J/m², with a bare ionisation energy of 4.05 eV for BaBiO₃ and Ag–O nearest across (its joined cell's furthest atom, of Ag, moved 1.49 Å; less sure, for charge in r²SCAN's own bands, states deep in a bare slab's gap, a rearranged joined cell and a rearranged bare slab)"], "bonding": "shortest distance across 2.04 Å (Ag–O, the film's atom first); contacts within 1.17 times their covalent radii and 0.7 Å of both atoms' shortest: Ag–O 6.1 per nm² at 2.04–2.12 Å, O–Bi 4.6 per nm² at 2.33–2.45 Å", "structure": {"cell_A": [[-3.067, 5.337, 0.0], [-9.2, -5.337, 0.0], [0.0, 0.0, 57.6]], "symbols": "Bi O O O O Ba Ba O O Bi Bi O O Ba Ba O O O O Bi Bi O O O O Ba Ba O O Bi Bi O O Ba Ba O O O O Bi Bi O O O O Ba Ba O O Bi Bi O O Ba Ba O O O O Bi Bi O O O O Ba Ba O O Bi Bi O O Ba Ba O O O O Bi Bi O O O O Ba Ba O O Bi Bi O O Ba Ba O O O O Bi Ag O O Sc Sc O O Ag Ag O O Sc Sc O O Ag Ag O O Sc Sc O O Ag Ag O O Sc Sc O O Ag Ag O O Sc Sc O O Ag Ag O O Sc Sc O O Ag Ag O O Sc Sc O O Ag Ag O O Sc Sc O O Ag Ag O O Sc Sc O O Ag Ag O O Sc Sc O O Ag Ag O O Sc Sc O O Ag Ag O O Sc Sc O O Ag", "substrate_atoms": 100, "positions_from_the_learned_potential_A": [[-6.1, -3.35, 7.09], [-4.82, 0.88, 7.98], [-8.08, 0.56, 8.17], [-7.88, -4.11, 7.76], [-1.65, 1.18, 8.41], [-9.76, -1.73, 8.14], [-2.96, -1.12, 8.23], [-5.9, -1.84, 8.48], [-3.19, 3.9, 8.41], [-6.18, 0.28, 9.31], [-9.23, -4.98, 9.36], [-6.24, 2.25, 10.15], [-8.96, -3.11, 10.31], [-3.22, 2.1, 10.45], [-6.1, -3.31, 10.71], [-7.44, -0.43, 10.79], [-4.58, -0.28, 10.66], [-1.37, -0.37, 10.86], [-10.65, -0.36, 10.49], [-3.06, -1.48, 11.87], [-9.2, -1.55, 11.89], [-1.58, 2.6, 12.99], [-4.55, 2.6, 12.99], [-7.71, 2.6, 12.99], [-7.62, -2.74, 12.99], [-6.13, 0.28, 13.11], [-9.2, -5.05, 13.11], [-3.07, 0.06, 13.55], [-9.2, 0.06, 13.55], [-3.07, 2.02, 14.39], [-6.13, -3.32, 14.39], [-3.07, 3.97, 15.23], [-6.13, -1.37, 15.23], [-9.2, -1.59, 15.68], [-3.07, -1.59, 15.68], [-4.55, 1.43, 15.8], [-1.58, 1.43, 15.8], [-7.62, -3.91, 15.8], [-7.71, 1.43, 15.8], [-9.2, -5.13, 16.91], [-6.13, 0.2, 16.91], [-7.71, -1.03, 18.01], [-10.69, -1.03, 18.01], [-4.65, 4.31, 18.01], [-4.55, -1.03, 18.01], [-3.07, 2.0, 18.13], [-6.13, -3.34, 18.13], [-9.2, -3.57, 18.58], [-6.13, 1.77, 18.58], [-9.2, -1.61, 19.42], [-3.07, -1.61, 19.42], [-9.2, 0.35, 20.26], [-3.07, 0.35, 20.26], [-6.13, 0.12, 20.7], [-9.2, -5.22, 20.7], [-10.69, -2.19, 20.82], [-7.71, -2.19, 20.82], [-4.55, -2.19, 20.82], [-4.65, 3.14, 20.82], [-6.13, -3.42, 21.93], [-3.07, 1.91, 21.93], [-4.65, 0.69, 23.04], [-7.62, 0.69, 23.04], [-10.78, 0.69, 23.04], [-1.49, 0.69, 23.04], [-9.2, -1.63, 23.16], [-3.07, -1.63, 23.16], [-6.13, -1.85, 23.6], [-3.07, 3.48, 23.6], [-6.13, 0.1, 24.44], [-9.2, -5.24, 24.44], [-6.13, 2.06, 25.28], [-9.2, -3.28, 25.28], [-3.07, 1.83, 25.73], [-6.13, -3.5, 25.73], [-7.62, -0.48, 25.84], [-4.65, -0.48, 25.84], [-1.49, -0.48, 25.84], [-10.78, -0.48, 25.84], [-3.07, -1.69, 26.89], [-9.21, -1.73, 26.93], [-1.66, 2.42, 28.01], [-4.64, 2.56, 28.26], [-7.63, 2.41, 28.18], [-7.51, -2.89, 28.04], [-6.16, 0.02, 28.29], [-9.15, -5.28, 28.36], [-3.32, -0.09, 28.54], [-9.09, -0.18, 28.67], [-3.1, 1.79, 29.46], [-9.15, 1.76, 29.46], [-2.91, 3.64, 30.42], [-6.07, -1.67, 30.46], [-9.2, -1.94, 30.69], [-3.09, -1.78, 30.51], [-4.59, 1.21, 30.94], [-1.43, 1.05, 30.46], [-7.77, -4.14, 30.54], [-7.66, 1.18, 30.94], [-6.1, 0.45, 32.39], [-9.17, -1.49, 50.51], [-9.17, -3.13, 48.95], [-1.5, -0.5, 49.02], [-9.17, -4.91, 47.98], [-10.7, -2.27, 47.84], [-9.17, -1.33, 46.82], [-1.5, 1.27, 46.84], [-1.5, 1.29, 44.77], [-9.16, -1.37, 44.77], [-1.5, 1.29, 42.7], [-9.17, -1.37, 42.7], [-1.5, -0.48, 41.62], [-9.17, -3.15, 41.62], [-10.7, -2.26, 40.54], [-9.17, -4.93, 40.54], [-9.16, -4.93, 38.47], [-10.7, -2.26, 38.47], [-9.18, -4.91, 36.44], [-10.66, -2.24, 36.41], [-9.15, -1.38, 35.19], [-1.48, 1.32, 35.35], [-9.16, -3.17, 34.24], [-10.74, -0.47, 34.29], [-1.45, 0.4, 32.4], [-3.03, 3.84, 50.51], [-3.04, 2.21, 48.95], [-4.57, -0.5, 49.02], [-3.04, 0.43, 47.98], [-4.57, 3.07, 47.84], [-3.04, 4.01, 46.82], [-4.57, 1.27, 46.84], [-4.56, 1.29, 44.77], [-3.03, 3.96, 44.77], [-4.57, 1.29, 42.7], [-3.03, 3.96, 42.7], [-4.57, -0.48, 41.62], [-3.03, 2.18, 41.62], [-4.57, 3.08, 40.54], [-3.03, 0.41, 40.54], [-3.03, 0.41, 38.47], [-4.56, 3.07, 38.47], [-3.04, 0.35, 36.37], [-4.64, 3.08, 36.38], [-3.04, 3.97, 35.44], [-4.54, 1.29, 35.35], [-3.04, 2.21, 34.33], [-1.47, -0.48, 34.27], [-3.07, 3.04, 32.42], [-3.03, -1.49, 50.51], [-6.1, 2.21, 48.95], [-7.63, -0.5, 49.02], [-6.1, 0.43, 47.98], [-4.57, -2.27, 47.84], [-3.04, -1.33, 46.82], [-7.64, 1.27, 46.84], [-7.63, 1.29, 44.77], [-3.03, -1.37, 44.77], [-7.63, 1.29, 42.7], [-3.03, -1.37, 42.7], [-7.63, -0.48, 41.62], [-6.1, 2.18, 41.62], [-4.57, -2.26, 40.54], [-6.1, 0.41, 40.54], [-6.1, 0.41, 38.47], [-4.56, -2.26, 38.47], [-6.08, 0.43, 36.42], [-4.5, -2.25, 36.38], [-3.05, -1.38, 35.15], [-7.64, 1.28, 35.39], [-6.1, 2.08, 34.07], [-4.62, -0.45, 34.18], [-6.04, -2.54, 32.39], [-6.1, -1.49, 50.51], [-6.1, -3.13, 48.95], [-10.7, -0.5, 49.02], [-9.17, 0.43, 47.98], [-7.63, -2.27, 47.84], [-6.1, -1.33, 46.82], [-7.64, -4.06, 46.84], [-7.63, -4.04, 44.77], [-6.1, -1.37, 44.77], [-7.63, -4.04, 42.7], [-6.1, -1.37, 42.7], [-10.7, -0.48, 41.62], [-6.1, -3.15, 41.62], [-7.63, -2.26, 40.54], [-9.17, 0.41, 40.54], [-9.16, 0.41, 38.47], [-7.63, -2.26, 38.47], [-9.16, 0.37, 36.4], [-7.66, -2.23, 36.41], [-6.09, -1.37, 35.4], [-7.65, -4.02, 35.37], [-6.09, -3.15, 34.36], [-7.57, -0.44, 34.22], [-10.85, 0.38, 32.42]], "relaxed_positions_A": [[-6.1, -3.35, 7.09], [-4.82, 0.88, 7.98], [-8.08, 0.56, 8.17], [-7.88, -4.11, 7.76], [-1.65, 1.18, 8.41], [-9.76, -1.73, 8.14], [-2.96, -1.12, 8.23], [-5.9, -1.84, 8.48], [-3.19, 3.9, 8.41], [-6.18, 0.28, 9.31], [-9.23, -4.98, 9.36], [-6.24, 2.25, 10.15], [-8.96, -3.11, 10.31], [-3.22, 2.1, 10.45], [-6.1, -3.31, 10.71], [-7.44, -0.43, 10.79], [-4.58, -0.28, 10.66], [-1.37, -0.37, 10.86], [-10.65, -0.36, 10.49], [-3.06, -1.48, 11.87], [-9.2, -1.55, 11.89], [-1.58, 2.6, 12.99], [-4.55, 2.6, 12.99], [-7.71, 2.6, 12.99], [-7.62, -2.74, 12.99], [-6.13, 0.28, 13.11], [-9.2, -5.05, 13.11], [-3.07, 0.06, 13.55], [-9.2, 0.06, 13.55], [-3.07, 2.02, 14.39], [-6.13, -3.32, 14.39], [-3.07, 3.97, 15.23], [-6.13, -1.37, 15.23], [-9.2, -1.59, 15.68], [-3.07, -1.59, 15.68], [-4.55, 1.43, 15.8], [-1.58, 1.43, 15.8], [-7.62, -3.91, 15.8], [-7.71, 1.43, 15.8], [-9.2, -5.13, 16.91], [-6.13, 0.2, 16.91], [-7.71, -1.03, 18.01], [-10.69, -1.03, 18.01], [-4.65, 4.31, 18.01], [-4.55, -1.03, 18.01], [-3.07, 2.0, 18.13], [-6.13, -3.34, 18.13], [-9.2, -3.57, 18.58], [-6.13, 1.77, 18.58], [-9.2, -1.61, 19.42], [-3.07, -1.61, 19.42], [-9.2, 0.35, 20.26], [-3.07, 0.35, 20.26], [-6.13, 0.12, 20.7], [-9.2, -5.22, 20.7], [-10.69, -2.19, 20.82], [-7.71, -2.19, 20.82], [-4.55, -2.19, 20.82], [-4.65, 3.14, 20.82], [-6.13, -3.42, 21.93], [-3.07, 1.91, 21.93], [-4.65, 0.69, 23.04], [-7.62, 0.69, 23.04], [-10.78, 0.69, 23.04], [-1.49, 0.69, 23.04], [-9.2, -1.63, 23.16], [-3.07, -1.63, 23.16], [-6.13, -1.85, 23.6], [-3.07, 3.48, 23.6], [-6.13, 0.1, 24.44], [-9.2, -5.24, 24.44], [-6.13, 2.06, 25.28], [-9.2, -3.28, 25.28], [-3.07, 1.83, 25.73], [-6.13, -3.5, 25.73], [-7.62, -0.48, 25.84], [-4.65, -0.48, 25.84], [-1.49, -0.48, 25.84], [-10.78, -0.48, 25.84], [-3.07, -1.69, 26.89], [-9.2, -1.74, 26.93], [-1.64, 2.43, 28.02], [-4.61, 2.58, 28.21], [-7.64, 2.41, 28.15], [-7.52, -2.87, 28.03], [-6.15, 0.02, 28.31], [-9.16, -5.3, 28.36], [-3.31, -0.09, 28.5], [-9.09, -0.19, 28.64], [-3.1, 1.79, 29.46], [-9.15, 1.75, 29.46], [-2.89, 3.64, 30.41], [-6.06, -1.68, 30.45], [-9.2, -1.95, 30.66], [-3.1, -1.77, 30.51], [-4.63, 1.2, 30.87], [-1.44, 1.0, 30.45], [-7.78, -4.16, 30.52], [-7.64, 1.18, 30.91], [-6.11, 0.46, 32.44], [-9.17, -1.44, 50.53], [-9.18, -3.07, 48.97], [-1.51, -0.44, 49.04], [-9.17, -4.85, 48.0], [-10.71, -2.21, 47.87], [-9.18, -1.27, 46.85], [-1.51, 1.33, 46.86], [-1.5, 1.35, 44.79], [-9.17, -1.32, 44.79], [-1.51, 1.35, 42.72], [-9.17, -1.32, 42.72], [-1.51, -0.43, 41.64], [-9.17, -3.09, 41.64], [-10.71, -2.2, 40.56], [-9.17, -4.87, 40.56], [-9.17, -4.87, 38.49], [-10.7, -2.21, 38.49], [-9.18, -4.86, 36.45], [-10.66, -2.19, 36.42], [-9.15, -1.33, 35.2], [-1.49, 1.38, 35.36], [-9.16, -3.12, 34.25], [-10.74, -0.42, 34.3], [-1.45, 0.4, 32.4], [-3.04, 3.9, 50.53], [-3.04, 2.27, 48.97], [-4.57, -0.44, 49.04], [-3.04, 0.49, 48.0], [-4.57, 3.12, 47.87], [-3.04, 4.06, 46.85], [-4.58, 1.33, 46.86], [-4.57, 1.35, 44.79], [-3.04, 4.02, 44.79], [-4.57, 1.35, 42.72], [-3.04, 4.02, 42.72], [-4.57, -0.43, 41.64], [-3.04, 2.24, 41.64], [-4.57, 3.13, 40.56], [-3.04, 0.47, 40.56], [-3.04, 0.46, 38.49], [-4.57, 3.13, 38.49], [-3.05, 0.41, 36.38], [-4.65, 3.13, 36.39], [-3.04, 4.02, 35.45], [-4.55, 1.34, 35.36], [-3.04, 2.27, 34.33], [-1.48, -0.43, 34.28], [-3.04, 3.06, 32.41], [-3.04, -1.44, 50.53], [-6.11, 2.27, 48.97], [-7.64, -0.44, 49.04], [-6.11, 0.49, 48.0], [-4.57, -2.21, 47.87], [-3.04, -1.27, 46.85], [-7.64, 1.33, 46.86], [-7.64, 1.35, 44.79], [-3.04, -1.32, 44.79], [-7.64, 1.35, 42.72], [-3.04, -1.32, 42.72], [-7.64, -0.43, 41.64], [-6.11, 2.24, 41.64], [-4.57, -2.2, 40.56], [-6.11, 0.47, 40.56], [-6.1, 0.46, 38.49], [-4.57, -2.21, 38.49], [-6.09, 0.48, 36.43], [-4.51, -2.2, 36.4], [-3.05, -1.33, 35.17], [-7.65, 1.33, 35.4], [-6.11, 2.13, 34.07], [-4.63, -0.4, 34.19], [-6.05, -2.55, 32.38], [-6.11, -1.44, 50.53], [-6.11, -3.07, 48.97], [-10.71, -0.44, 49.04], [-9.17, 0.49, 48.0], [-7.64, -2.21, 47.87], [-6.11, -1.27, 46.85], [-7.64, -4.01, 46.86], [-7.64, -3.98, 44.79], [-6.1, -1.32, 44.79], [-7.64, -3.99, 42.72], [-6.11, -1.32, 42.72], [-10.71, -0.43, 41.64], [-6.11, -3.09, 41.64], [-7.64, -2.2, 40.56], [-9.17, 0.47, 40.56], [-9.17, 0.46, 38.49], [-7.64, -2.21, 38.49], [-9.16, 0.43, 36.41], [-7.66, -2.18, 36.43], [-6.1, -1.32, 35.43], [-7.66, -3.97, 35.38], [-6.1, -3.09, 34.35], [-7.57, -0.39, 34.22], [-10.85, 0.39, 32.4]], "largest_force_eV_per_A": 0.057}, "notes_on_the_results": {"warnings": ["BaBiO₃'s bare levels, and so the dipole, are those of its partly filled plane, and may be far from a real surface's. So may the line-up, where the crystals hardly bond.", "In the slab of AgScO₂, the elements' potentials have shifted from the bulk's by amounts that differ by 0.59 eV, and their mean places its edges.", "Alone, the slab of AgScO₂ has states deep in its gap, as a face that isn't fully reconstructed does. Its bare levels, the dipole and the work may therefore be far from a real surface's, and so may the line-up where the crystals hardly bond.", "The joined cell has rearranged, moving an atom of Ag in AgScO₂ by 3.1 Å, and another search could end elsewhere.", "The crystals have begun to react or mix, and the values include that. These atoms have lost at least half of their shortest bonds to their own crystal, and are bonded to the other: 1 O of BaBiO₃ (from Bi to Ag).", "Alone, the slab of AgScO₂ has rearranged, moving an atom of Ag by 1.7 Å. Its bare levels are that slab's, and the work is measured against it."]}, "run_times": ["structure search with the learned potential PET-MAD and D3 (196 atoms): 556 s on 16 vCPUs (AMD EPYC).", "r²SCAN+rVV10 potentials and edges of a bulk crystal in our DFT code, 2 runs (4 to 10 atoms): 5 to 6 s each on 16 vCPUs (AMD EPYC, Intel Xeon).", "HSE06 band edges of a bulk crystal in our DFT code, 2 runs (4 to 10 atoms): 9 to 16 s each on 16 vCPUs (AMD EPYC).", "r²SCAN+rVV10 relaxation of a slab in our DFT code, 5 runs (96 to 196 atoms): 156 to 2,230 s each on 16 vCPUs (AMD EPYC, Intel Xeon).", "r²SCAN+rVV10 single point of a slab in our DFT code, 5 runs (96 to 196 atoms): 41 to 454 s each on 16 vCPUs (AMD EPYC, Intel Xeon)."]}